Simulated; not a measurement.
{"formula": "Zr2Ti3Ga4", "space_group": "P2_1/c", "property": "altermagnetism and spin splitting", "method": {"name": "r²SCAN", "program": "dft", "known_error": "Its classing of a given order agreed with a second analysis for all 137 antiferromagnets in our tests, so it is as sure as the calculated order and structure."}, "notes": ["The remaining notes are on the crystal's structure and ground state.", "r²SCAN can give a metal moments that are too large, or that the real one lacks, and can choose the wrong order."], "caution": "The crystal's structure or ground state is in some doubt; see the notes after the results.", "structure": {"cell": {"a": 7.031, "b": 7.018, "c": 6.822, "beta": 109.64}, "sites": [["Zr", "4e", 0.309, 0.168, 0.4325], ["Ti", "2a", 0, 0, 0], ["Ti", "4e", 0.2482, 0.6817, 0.2549], ["Ga", "4e", 0.012, 0.1274, 0.6327], ["Ga", "4e", 0.424, 0.5369, 0.6443]], "relaxed_in": "r²SCAN", "starting_structure": "a guess, made by putting other elements into another crystal's structure, and relaxing or resizing it with learned potentials"}, "values": {"is_altermagnet": false, "largest_spin_moment_within_a_sphere_μB": 0.93, "best_other_order_less_best_altermagnet_meV_per_magnetic_atom": -71}, "ground_state": {"method": "r²SCAN", "program": "dft", "energy_above_hull_meV_per_atom": 0, "magnetic_order": "antiferromagnetic", "kind_of_order_is_decided_in_this_method": false}, "notes_on_the_results": {"notes": ["In the calculated order, spins are parallel out to 6.82 Å, and opposed in half of the Ti1–Ti1 pairs at 7.02 Å and in all at 7.57 Å. That leaves out the Ti atoms with smaller moments. An element's sites are numbered as they come in the structure. The real crystal's pattern can be another.", "It isn't an altermagnet, since a translation takes one spin's atoms to the other's, which makes the two spins' bands the same at every k-point. Of the orders that were searched, the best altermagnet lies 71 meV per magnetic atom higher. That compares the best order of each sort on the structure and k-points of the search's rougher runs, and so leaves out what each gains by relaxing.", "The remaining notes are on the crystal's structure and ground state.", "The magnetic order is undecided, since the lowest states are too close to rank with confidence."]}}